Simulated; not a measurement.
{"material": "Pm-3m HfRu(110) on I4₁/amd TiO₂(101)", "family": "metals on semiconductors and insulators", "design": {"substrate": "TiO2 I4_1/amd", "film": "HfRu", "fit": 1}, "method": "One abrupt interface between two stoichiometric slabs in vacuum, at 0 K, with the film strained to the substrate. Indices are on the axes of each space group's standard setting. Each crystal was relaxed beforehand in r²SCAN+rVV10 in VASP. The learned potential PET-MAD ranked its faces and endings, and with D3 chose the arrangement, and but for magnetic metals and some other magnets set the film's thinning and inner displacements and each slab's far face, which DFT holds as they are. r²SCAN+rVV10 in our DFT code (PAW, 480 eV, dipole correction) relaxed up to 6 Å on each side of the interface, and the same atoms of each slab alone, for up to three pairs of endings. The values are those of the pair with the highest work of separation less the cost of its two cuts, which is the potential's less what the bare slabs gain in DFT. Band edges are those of the unstrained bulk crystals in HSE06, plus any spin–orbit shift from r²SCAN in VASP, lined up by the atoms' potentials in each slab's middle, and followed to the interface along any field there.", "check_against_measurements": {"summary": "The barriers were compared with published measurements on 249 pairs, whatever face was measured and with a pair's two barriers related by its measured gap, and were 0.45 eV off for electrons and 0.53 for holes (root mean square), with the largest misses on wide gaps. Their differences between two substrates under one metal beat predicting none, though for electrons only narrowly without the gaps of over 5 eV, but those between two metals on one substrate didn't: they were 0.44 eV off against 0.38, though 70% of those measured at 0.2 eV or more had the right sign. The works were compared with those of 62 pairs, mostly from liquid drops on ceramics or glass and then raised by 28% (the median by which the solid metals' calculated surface energies exceed their liquids' measured surface tensions), and were 0.76 J/m² too high on average, most of all on nitrides, SiC and diamond, and their differences were worse than predicting none (1.04 against 0.54 J/m²). The dipole is unchecked. Where two metals' barriers were calculated to differ by 0.65 eV or more, the measured difference was typically a third of that, so a ranking of metals is the calculation's, and may not hold in real contacts. The 25 electron barriers that were calculated at 0.6 eV or less, with 1.5 eV or more for holes, were 0.5 eV too low on average. About a fifth of the library was added after this comparison: most of its magnets, ordered alloys and semimetals, every crystal of over 24 atoms, and those with Pr, Nd or a noble gas. Eleven electron barriers with those metals, seven of them Cr's, were then 0.77 eV off, or 0.43 without Cr on BN, which was 2.2 eV too low. Three more were stopped unfinished.", "properties": {"electron barrier": {"bar": "missed, with an error in a change of substrate of 0.63 eV, against a bar of 0.40 and 1.31 for predicting no change", "least_change_taken_as_resolved": "0.65 eV"}, "hole barrier": {"bar": "missed, with an error in a change of substrate of 0.80 eV, against a bar of 0.40 and 1.71 for predicting no change", "least_change_taken_as_resolved": "0.8 eV"}}, "failed": {"a barrier's change between two metals on one substrate": "an error of 0.44 eV, against a bar of 0.40 and 0.38 for predicting no change", "work of separation": "an error in a change of 1.04 J/m², against a bar of 0.45 and 0.54 for predicting no change"}}, "known_limit": "Against measurements of liquid metals on crystals with a gap, this method's works of separation did worse than predicting no change. They are those of ideal, clean faces, and can be many times the measured ones, above all on diamond, SiC and nitrides. Our DFT code often warns that a k-mesh, which is shifted off Γ, lacks the crystal's symmetry. For 107 bulk crystals with that warning, the HSE06 gaps were within 0.1 eV of VASP's. Its effect on the slabs is untested.", "warnings": ["Nothing tests how far the two crystals would react in time, or whether this interface could be grown. Other faces, endings or oxygen contents can give very different values."], "caution": "Some of these results are doubtful; see the notes after them.", "substrate": {"formula": "TiO2", "space_group": "I4_1/amd", "lattice_lengths_A": [3.785, 3.785, 9.516], "face": "(101)", "cells_in_the_ending": 1, "outer_planes_before_relaxing": "O, TiO at 0.8 Å, TiO at 1.5 Å, O at 2.3 Å", "on_the_relaxed_bare_face": "each element's outermost atom lies at a depth of 0.0 Å for O and 0.8 Å for Ti", "hse06_gap_eV": 3.59, "r2scan_rvv10_gap_without_spin_orbit_coupling_eV": 2.48, "spin_orbit_coupling_included": false, "bare_ionisation_energy_eV": 8.53, "bare_electron_affinity_eV": 4.94}, "film": {"formula": "HfRu", "space_group": "Pm-3m", "lattice_lengths_A": [3.219, 3.219, 3.219], "face": "(110)", "cells_in_the_ending": 1, "outer_planes_before_relaxing": "HfRu, HfRu at 2.3 Å", "on_the_relaxed_bare_face": "each element's outermost atom lies at a depth of 0.0 Å for Hf and 0.2 Å for Ru", "note": "The lattice lengths are the unstrained crystal's, and the bare levels the strained film's.", "bare_work_function_eV": 4.5}, "fit": "4 cells of HfRu(110) on 3 of TiO₂(101), with [1-11] along [1-1-1], in 58.2 Å² and 156 atoms; the film is strained by +1.8% and −2.6% in the plane and +0.3% along its normal", "values": {"electron_barrier_eV": 0.13, "hole_barrier_eV": 3.46, "work_of_separation_J_per_m2": 2.13, "shortest_distance_across_A": 1.98, "interface_dipole_eV": -0.58}, "standard_errors": {"electron_barrier_eV": 0.2, "hole_barrier_eV": 0.2, "interface_dipole_eV": 0.2}, "definitions": {"electron_barrier_eV": "The substrate's conduction edge less the Fermi level.", "hole_barrier_eV": "The Fermi level less the substrate's valence edge.", "work_of_separation_J_per_m2": "The energy to part the interface into two relaxed slabs, with the film still strained.", "shortest_distance_across_A": "The shortest distance between an atom of the substrate and one of the film.", "interface_dipole_eV": "How far joining raises the film's levels against the substrate's, from where a common vacuum level puts them.", "standard_errors": "Rough allowances for tied endings, a field in a slab, charge in r²SCAN's bands or a semimetal's gap on the k-mesh. They aren't statistical, and leave out the method's own error."}, "search": ["the learned potential PET-MAD, with D3's dispersion, relaxed 32 placings, and has a work of separation of 2.25 J/m² for this one", "TiO₂ ends, before relaxing and in one cell of its face, in O, TiO at 0.8 Å, TiO at 1.5 Å, O at 2.3 Å", "HfRu ends, before relaxing and in one cell of its face, in HfRu, HfRu at 2.3 Å"], "other_endings": [], "bonding": "shortest distance across 1.98 Å (Hf–O, the film's atom first); contacts within 1.17 times their covalent radii and 0.7 Å of both atoms' shortest: Hf–O 8.6 per nm² at 1.98–2.20 Å, Ru–O 3.4 per nm² at 2.17–2.32 Å, Ru–Ti 3.4 per nm² at 2.48–3.09 Å", "structure": {"cell_A": [[1.893, 5.121, 0.0], [-9.463, 5.121, 0.0], [0.0, 0.0, 48.0]], "symbols": "O Ti O O Ti O O Ti O O Ti O O Ti O O Ti O O Ti O O Ti O O Ti O O Ti O O Ti O O Ti O O Ti O O Ti O O Ti O O Ti O O Ti O O Ti O O Ti O O Ti O O Ti O O Ti O O Ti O O Ti O O Ti O O Ti O O Ti O O Ti O O Ti O O Ti O O Ti O O Ti O O Ti O O Ti O O Ti O O Ti O Hf Ru Hf Ru Hf Ru Hf Ru Hf Ru Hf Ru Hf Ru Hf Ru Hf Ru Hf Ru Hf Ru Hf Ru Hf Ru Hf Ru Hf Ru Hf Ru Hf Ru Hf Ru Hf Ru Hf Ru Hf Ru Hf Ru Hf Ru Hf Ru", "substrate_atoms": 108, "positions_from_the_learned_potential_A": [[-5.68, 6.07, 7.33], [-5.68, 7.68, 8.19], [-3.79, 8.18, 7.96], [-7.57, 4.52, 8.74], [-5.69, 4.89, 8.75], [-5.68, 6.75, 9.7], [-5.68, 4.5, 10.79], [-5.67, 6.26, 11.59], [-3.79, 6.66, 11.72], [-5.68, 8.14, 12.27], [-5.68, 3.39, 12.42], [-5.68, 5.23, 13.15], [-3.79, 8.17, 14.32], [-5.68, 4.9, 15.06], [-3.79, 5.26, 15.2], [-5.68, 6.74, 15.79], [-3.79, 7.11, 15.93], [-5.68, 3.83, 16.67], [-3.79, 6.77, 17.84], [-5.68, 3.5, 18.57], [-5.68, 8.99, 18.72], [-5.68, 5.34, 19.31], [-3.79, 5.71, 19.45], [-3.79, 7.55, 20.19], [-3.79, 5.38, 21.36], [-3.79, 7.22, 22.09], [-5.68, 7.55, 22.28], [-5.68, 3.96, 22.81], [-7.56, 4.3, 22.93], [-3.68, 6.14, 23.76], [-5.69, 8.97, 24.85], [-3.78, 5.6, 25.62], [-5.66, 6.12, 25.67], [-3.85, 7.4, 26.92], [-5.75, 7.9, 26.51], [-7.6, 4.63, 27.13], [-0.0, 0.95, 7.33], [-0.0, 2.56, 8.19], [-7.57, 8.18, 7.96], [-0.0, 4.52, 8.74], [-7.58, 10.01, 8.75], [-0.0, 1.63, 9.7], [-7.57, 9.62, 10.79], [0.0, 1.14, 11.59], [-7.57, 6.66, 11.72], [-0.0, 3.02, 12.27], [-7.57, 8.51, 12.42], [-0.0, 0.11, 13.15], [-7.57, 8.17, 14.32], [-7.57, 10.02, 15.06], [-7.57, 5.26, 15.2], [-0.0, 1.62, 15.79], [-7.57, 7.11, 15.93], [-7.57, 8.95, 16.67], [-7.57, 6.77, 17.84], [-7.57, 8.62, 18.57], [0.0, 3.86, 18.72], [-0.0, 0.22, 19.31], [-7.57, 5.71, 19.45], [-7.57, 7.55, 20.19], [-7.57, 5.38, 21.36], [-7.57, 7.22, 22.09], [-0.01, 2.43, 22.28], [-7.59, 9.07, 22.79], [0.0, 4.28, 22.88], [-7.6, 6.12, 23.7], [0.16, 4.03, 24.94], [-7.54, 5.68, 25.57], [-0.02, 0.98, 25.72], [-7.59, 7.42, 26.76], [0.02, 2.81, 26.25], [-0.36, 3.74, 27.88], [-1.9, 6.07, 7.33], [-3.79, 2.56, 8.19], [-1.89, 3.06, 7.96], [-3.79, 4.52, 8.74], [-1.9, 4.89, 8.75], [-1.89, 6.75, 9.7], [-1.89, 4.5, 10.79], [-1.89, 6.26, 11.59], [-1.89, 1.54, 11.72], [-3.79, 3.02, 12.27], [-1.89, 3.39, 12.42], [-1.89, 5.23, 13.15], [-1.89, 3.05, 14.32], [-1.89, 4.9, 15.06], [0.0, 5.26, 15.2], [-1.89, 6.74, 15.79], [-1.89, 1.99, 15.93], [-1.89, 3.83, 16.67], [-1.89, 1.65, 17.84], [-1.89, 3.5, 18.57], [-3.79, 3.86, 18.72], [-1.89, 5.34, 19.31], [0.0, 5.71, 19.45], [-1.89, 2.43, 20.19], [0.0, 5.38, 21.36], [-1.89, 2.1, 22.09], [-3.78, 2.48, 22.24], [-1.87, 3.91, 22.91], [-3.8, 4.32, 23.01], [-0.13, 6.16, 23.67], [-3.91, 3.93, 24.94], [-0.06, 5.94, 25.44], [-1.87, 6.0, 25.98], [-1.89, 2.55, 26.21], [-3.73, 2.68, 27.01], [-3.65, 4.64, 27.45], [-0.23, 5.9, 40.67], [-3.07, 5.9, 40.44], [-2.12, 4.62, 38.37], [-3.07, 2.06, 38.33], [-0.23, 5.9, 36.03], [-3.07, 5.9, 36.03], [-2.14, 4.61, 33.76], [-3.08, 2.05, 33.78], [-0.26, 5.85, 31.47], [-3.06, 5.89, 31.44], [-2.08, 4.62, 28.88], [-3.14, 2.06, 29.29], [-4.01, 3.34, 40.67], [-4.96, 8.46, 40.44], [-4.01, 7.18, 38.37], [-4.96, 4.62, 38.33], [-4.02, 3.34, 36.03], [-4.96, 8.46, 36.03], [-4.02, 7.17, 33.74], [-4.97, 4.61, 33.75], [-4.01, 3.35, 31.44], [-4.95, 8.46, 31.44], [-4.05, 7.16, 29.04], [-4.92, 4.52, 29.31], [-5.91, 5.9, 40.67], [-8.75, 5.9, 40.44], [-7.8, 4.62, 38.37], [-6.85, 7.18, 38.33], [-5.91, 5.9, 36.03], [-8.75, 5.9, 36.03], [-7.79, 4.63, 33.76], [-6.84, 7.18, 33.75], [-5.89, 5.92, 31.41], [-8.73, 5.93, 31.5], [-7.76, 4.67, 29.1], [-6.81, 7.29, 29.22], [-7.8, 8.46, 40.67], [-1.18, 3.34, 40.44], [-0.23, 2.06, 38.37], [0.72, 4.62, 38.33], [-7.8, 8.46, 36.03], [-1.18, 3.34, 36.03], [-0.23, 2.06, 33.76], [0.71, 4.62, 33.77], [-7.76, 8.48, 31.46], [-1.19, 3.32, 31.46], [-0.29, 2.09, 29.3], [0.82, 4.72, 29.38]], "relaxed_positions_A": [[-5.68, 6.07, 7.33], [-5.68, 7.68, 8.19], [-3.79, 8.18, 7.96], [-7.57, 4.52, 8.74], [-5.69, 4.89, 8.75], [-5.68, 6.75, 9.7], [-5.68, 4.5, 10.79], [-5.67, 6.26, 11.59], [-3.79, 6.66, 11.72], [-5.68, 8.14, 12.27], [-5.68, 3.39, 12.42], [-5.68, 5.23, 13.15], [-3.79, 8.17, 14.32], [-5.68, 4.9, 15.06], [-3.79, 5.26, 15.2], [-5.68, 6.74, 15.79], [-3.79, 7.11, 15.93], [-5.68, 3.83, 16.67], [-3.79, 6.77, 17.84], [-5.68, 3.5, 18.57], [-5.68, 8.99, 18.72], [-5.68, 5.34, 19.31], [-3.79, 5.71, 19.45], [-3.79, 7.55, 20.19], [-3.79, 5.38, 21.36], [-3.79, 7.22, 22.09], [-5.68, 7.56, 22.26], [-5.68, 3.95, 22.81], [-7.56, 4.29, 22.93], [-3.72, 6.15, 23.77], [-5.63, 8.99, 24.86], [-3.79, 5.6, 25.6], [-5.67, 6.09, 25.75], [-3.86, 7.44, 26.93], [-5.72, 7.93, 26.48], [-7.64, 4.65, 27.15], [-0.0, 0.95, 7.33], [-0.0, 2.56, 8.19], [-7.57, 8.18, 7.96], [-0.0, 4.52, 8.74], [-7.58, 10.01, 8.75], [-0.0, 1.63, 9.7], [-7.57, 9.62, 10.79], [0.0, 1.14, 11.59], [-7.57, 6.66, 11.72], [0.0, 3.02, 12.27], [-7.57, 8.51, 12.42], [0.0, 0.11, 13.15], [-7.57, 8.17, 14.32], [-7.57, 10.02, 15.06], [-7.57, 5.26, 15.2], [0.0, 1.62, 15.79], [-7.57, 7.11, 15.93], [-7.57, 8.95, 16.67], [-7.57, 6.77, 17.84], [-7.57, 8.62, 18.57], [0.0, 3.86, 18.72], [0.0, 0.22, 19.31], [-7.57, 5.71, 19.45], [-7.57, 7.55, 20.19], [-7.57, 5.38, 21.36], [-7.57, 7.22, 22.09], [-0.01, 2.45, 22.28], [-7.58, 9.06, 22.83], [0.0, 4.28, 22.9], [-7.6, 6.12, 23.71], [0.1, 4.05, 24.95], [-7.53, 5.68, 25.57], [-0.03, 0.99, 25.75], [-7.58, 7.5, 26.57], [0.02, 2.81, 26.25], [-0.35, 3.67, 27.92], [-1.9, 6.07, 7.33], [-3.79, 2.56, 8.19], [-1.89, 3.06, 7.96], [-3.79, 4.52, 8.74], [-1.9, 4.89, 8.75], [-1.89, 6.75, 9.7], [-1.89, 4.5, 10.79], [-1.89, 6.26, 11.59], [-1.89, 1.54, 11.72], [-3.79, 3.02, 12.27], [-1.89, 3.39, 12.42], [-1.89, 5.23, 13.15], [-1.89, 3.05, 14.32], [-1.89, 4.9, 15.06], [0.0, 5.26, 15.2], [-1.89, 6.74, 15.79], [-1.89, 1.99, 15.93], [-1.89, 3.83, 16.67], [-1.89, 1.65, 17.84], [-1.89, 3.5, 18.57], [-3.79, 3.86, 18.72], [-1.89, 5.34, 19.31], [0.0, 5.71, 19.45], [-1.89, 2.43, 20.19], [0.0, 5.38, 21.36], [-1.89, 2.1, 22.09], [-3.78, 2.48, 22.24], [-1.88, 3.92, 22.91], [-3.8, 4.31, 22.99], [-0.08, 6.16, 23.68], [-3.91, 3.93, 24.95], [-0.08, 5.96, 25.45], [-1.89, 6.03, 25.94], [-1.9, 2.56, 26.21], [-3.75, 2.71, 26.97], [-3.61, 4.65, 27.46], [-0.21, 5.87, 40.68], [-3.05, 5.87, 40.46], [-2.1, 4.59, 38.38], [-3.05, 2.03, 38.34], [-0.21, 5.87, 36.05], [-3.05, 5.87, 36.05], [-2.12, 4.59, 33.77], [-3.06, 2.03, 33.79], [-0.25, 5.83, 31.47], [-3.03, 5.85, 31.49], [-2.08, 4.6, 28.91], [-3.15, 2.02, 29.28], [-3.99, 3.31, 40.68], [-4.94, 8.43, 40.46], [-3.99, 7.15, 38.38], [-4.94, 4.59, 38.34], [-4.0, 3.31, 36.05], [-4.94, 8.43, 36.05], [-3.99, 7.15, 33.75], [-4.95, 4.59, 33.78], [-3.99, 3.32, 31.45], [-4.92, 8.44, 31.51], [-4.02, 7.15, 29.06], [-4.96, 4.5, 29.34], [-5.88, 5.87, 40.68], [-8.73, 5.87, 40.46], [-7.78, 4.59, 38.38], [-6.83, 7.15, 38.34], [-5.89, 5.87, 36.05], [-8.73, 5.87, 36.05], [-7.77, 4.6, 33.77], [-6.82, 7.16, 33.79], [-5.87, 5.88, 31.44], [-8.71, 5.89, 31.54], [-7.75, 4.63, 29.14], [-6.77, 7.24, 29.31], [-7.78, 8.43, 40.68], [-1.16, 3.31, 40.46], [-0.21, 2.03, 38.38], [0.74, 4.59, 38.34], [-7.78, 8.43, 36.05], [-1.16, 3.31, 36.05], [-0.22, 2.03, 33.77], [0.73, 4.59, 33.79], [-7.75, 8.45, 31.49], [-1.17, 3.28, 31.5], [-0.27, 2.07, 29.34], [0.87, 4.71, 29.39]], "largest_force_eV_per_A": 0.046}, "notes_on_the_results": {"warnings": ["The Fermi level has reached r²SCAN's own conduction band, whose carriers hold it back, so the barriers are less sure. The edges are read just behind the relaxed atoms.", "The joined cell has rearranged, moving an atom of O in TiO₂ by 1.3 Å, and another search could end elsewhere.", "The crystals have begun to react or mix, and the values include that. These atoms have lost at least half of their shortest bonds to their own crystal, and are bonded to the other: 1 O of TiO₂ (from Ti to Hf)."]}, "run_times": ["structure search with the learned potential PET-MAD and D3 (156 atoms): 304 s on 16 vCPUs (AMD EPYC).", "r²SCAN+rVV10 potentials and edges of a bulk crystal in our DFT code (6 atoms): 7 s on 16 vCPUs (Intel Xeon).", "HSE06 band edges of a bulk crystal in our DFT code (6 atoms): 8 s on 16 vCPUs (AMD EPYC).", "r²SCAN+rVV10 relaxation of a slab in our DFT code, 3 runs (48 to 156 atoms): 116 to 672 s each on 16 vCPUs (Intel Xeon).", "r²SCAN+rVV10 single point of a slab in our DFT code (156 atoms): 230 s on 60 vCPUs (Intel Xeon).", "r²SCAN+rVV10 single point of a slab in our DFT code, 2 runs (48 to 108 atoms): 117 to 188 s each on 16 vCPUs (Intel Xeon)."]}